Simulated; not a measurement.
{"property": "ideal shear strength", "host": "AlSb", "host_structure": "zinc-blende", "load": "shear on (1 1 1) along [1 -1 0]", "series": ["Ideal strengths of zinc-blende AlSb", "The ideal strength of zinc-blende crystals in shear on (1 1 1) along [1 -1 0]"], "definition": "The crystal's (1 1 1) planes, whose normal is z, are sheared evenly towards [1 -1 0], which is x, with its atoms and the other five stresses relaxed. The ideal strength is the first peak of the true stress against the engineering strain, along a path that keeps the cell's periodicity and the symmetry that the load leaves. It is an upper bound for a crystal with no defects, and real ones usually fail far below it.", "method": "r²SCAN, PBEsol and RPBE each relaxed the crystal and followed its own path, in VASP 6.6.1 (a patched build), in a cell of 2 atoms with 4,096 k-points and Gaussian smearing of 0.1 eV. All values are from plane waves to 600 eV and the PAW datasets Al and Sb_d_GW. Stresses were corrected for the basis's Pulay stress. An optimiser of ours relaxed whatever the load's symmetry leaves free, until what was left should change the stress by about 1% or 0.02 GPa, though a point, even the peak, can be some 6% high where the crystal is about to give way. The highest point was then nudged, within that symmetry, and relaxed again more tightly. A fall of under 2% or 0.03 GPa isn't counted as a peak. The peak is the highest calculated point, so its strain can be off by half a step, and its stress can be about 2% low. HSE06 is a single point at r²SCAN's peak, on 125 k-points. Its stress is the slope of its energy along that path, with r²SCAN's change to the finer mesh added, so it only estimates its own peak. The runs had no spin, and at the highest stress a start from parallel moments found no lower state. r²SCAN's path was tested near its highest stress, and further back if it was unstable there. The test took the phonons by finite displacements (Phonopy), at the 8 wavevectors of a supercell of 16 atoms with 96 k-points, and long waves in every direction from the elastic constants under that stress. It misses instabilities at other wavevectors, and any that has healed by that strain. Wavevectors are in the conventional cell's reciprocal vectors. Gaps are those on the k-mesh. There is no spin–orbit coupling, zero-point motion or temperature.", "known_errors": "On the cases calculated so far, the main method missed its check against published measurements, most of them taken from abstracts or at second hand: a crystal's lowest limit in shear differed from the stress at an indenter's first pop-in by 38% (1.9 GPa) at the median of 22 crystals, and was the higher in 12, and the order was right in 83% of the pairs whose measurements differ by over 30%. In a sample of cases, a finer k-mesh with less smearing moved most peaks by under 1%, but several metals' by up to 7%. Where a curve pauses, the mesh can also decide whether that pause counts as the first peak, and so change the value severalfold. Single points in a second code, our DFT code, on the same structures gave most peak stresses within 2%, and all over 1 GPa within 6%. Where PBEsol's peak was estimated in the same way as HSE06's, as a test, it missed that functional's own by 1% at the median, but by over 10% in a few cases.", "doubts": ["Some of these results are doubtful; see the notes after them."], "peak_stress_GPa": {"r2SCAN": 5.16, "PBEsol": 3.79, "RPBE": 4.44, "HSE06": 5.44}, "agreement": "The methods span 1.65 GPa, or 35% of their mean size.", "strain_at_the_peak_percent": {"r2SCAN": 31.5, "PBEsol": 24.5, "RPBE": 28.0}, "how_the_path_ends": {"r2SCAN, PBEsol and RPBE": "The stress passes through a smooth peak."}, "earlier_instability": "In r²SCAN no tested phonon or long wave is clearly unstable at a strain of 28.0%, where the stress is 99% of its highest.", "peak_stress_over_modulus_under_this_load_r2SCAN": 0.192, "unstrained_crystal": {"space_group": "F-43m (216)", "conventional_cell_to_which_the_indices_refer": {"r2SCAN": {"a_ang": 6.176}, "PBEsol": {"a_ang": 6.158}, "RPBE": {"a_ang": 6.276}}, "modulus_under_this_load_from_the_elastic_constants_r2SCAN_GPa": 26.9, "the_same_from_a_parabola_through_the_path's_first_three_points_r2SCAN_GPa": 26.4, "structure_r2SCAN": {"cell_ang": [[-2.183, -1.261, 3.566], [2.183, -1.261, 3.566], [0.0, 2.521, 3.566]], "atoms_ang": ["Al 0.000 0.000 0.000", "Sb 0.000 0.000 2.674"]}}, "path_r2SCAN": {"columns": ["strain_percent", "stress_GPa", "energy_meV_per_atom", "volume_change_percent", "strain_along_z_percent", "the_Al–Sb_bond_that_stretches_most_ang", "gap_eV"], "rows": ["0.0 | 0.0 | 0.0 | 0.0 | 0.0 | 2.674 | 1.5", "1.4 | 0.37 | 0.5 | 0.0 | 0.0 | 2.674 | 1.41", "3.5 | 0.93 | 3.0 | 0.0 | 0.0 | 2.675 | 1.27", "7.0 | 1.83 | 12.0 | -0.1 | 0.1 | 2.679 | 1.02", "10.5 | 2.67 | 26.6 | -0.3 | 0.1 | 2.685 | 0.75", "14.0 | 3.41 | 46.6 | -0.5 | 0.2 | 2.693 | 0.48", "17.5 | 4.05 | 71.4 | -0.9 | 0.2 | 2.703 | 0.22", "21.0 | 4.57 | 100.1 | -1.3 | 0.1 | 2.713 | 0.0", "24.5 | 4.92 | 132.2 | -2.0 | -0.1 | 2.724 | 0.0", "28.0 | 5.09 | 166.4 | -2.8 | -0.4 | 2.735 | 0.0", "31.5 | 5.16 | 201.6 | -3.8 | -0.9 | 2.747 | 0.0", "35.0 | 5.0 | 236.7 | -5.0 | -1.6 | 2.758 | 0.0"]}, "tests_of_stability_r2SCAN": {"columns": ["strain_percent", "lowest_phonon", "stiffness_of_the_softest_long_wave_GPa"], "rows": ["28.0 | 0.96 THz at q = (0.5, -0.5, -0.5) | 2.6"]}, "path_PBEsol_strain_percent_and_stress_GPa": "0.0 0.0; 1.4 0.33; 3.5 0.82; 7.0 1.61; 10.5 2.33; 14.0 2.95; 17.5 3.43; 21.0 3.72; 24.5 3.79; 28.0 3.74; 31.5 3.49", "path_RPBE_strain_percent_and_stress_GPa": "0.0 0.0; 1.4 0.34; 3.5 0.84; 7.0 1.64; 10.5 2.4; 14.0 3.07; 17.5 3.64; 21.0 4.08; 24.5 4.36; 28.0 4.44; 31.5 4.34", "at_the_highest_stress_r2SCAN": {"space_group": "P1 (1)", "stresses_xx_yy_zz_yz_xz_xy_GPa_tension_positive": [-0.01, -0.01, 0.02, 0.0, 5.16, 0.0], "bonds_in_the_cell_with_their_lengths_unstrained_and_here_ang": ["1 Al–Sb: 2.67 to 2.75", "1 Al–Sb: 2.67 to 2.73", "1 Al–Sb: 2.67 to 2.67", "1 Al–Sb: 2.67 to 2.64"], "structure": {"cell_ang": [[-1.076, -1.71, 3.533], [3.097, -1.71, 3.533], [1.349, 2.132, 3.533]], "atoms_ang": ["Al -0.055 0.001 0.047", "Sb 0.897 -0.323 2.603"]}}, "gaps_there_on_HSE06's_mesh_eV": {"HSE06": 0.0, "r2SCAN": 0.0}, "notes_on_the_results": {"doubts": ["HSE06's estimate is rough, since on its coarser k-mesh the same estimate of r²SCAN's own stress is 8% off."]}, "run_times": ["r²SCAN relaxation of the crystal, in VASP (2 atoms): 251 s on 16 vCPUs (AMD EPYC).", "r²SCAN relaxations along the path, in VASP, 5 runs (2 atoms): 1,282 to 2,026 s each on 16 vCPUs (AMD EPYC, Intel Xeon).", "r²SCAN single point at the peak, and a trial of moments, in VASP (2 atoms): 1,899 s on 16 vCPUs (AMD EPYC).", "HSE06 single point at the peak, in VASP (2 atoms): 986 s on 32 vCPUs (AMD EPYC).", "r²SCAN single point at the peak, in VASP (2 atoms): 36 s on 16 vCPUs (Intel Xeon).", "r²SCAN phonons and stiffness of the unstrained crystal, in VASP (32 atoms): 3,959 s on 32 vCPUs (Intel Xeon).", "r²SCAN phonons and stiffness of the strained crystal, in VASP (16 atoms): 7,993 s on 32 vCPUs (AMD EPYC).", "PBEsol relaxation of the crystal, in VASP (2 atoms): 19 s on 16 vCPUs (AMD EPYC).", "PBEsol relaxations along the path, in VASP, 3 runs (2 atoms): 349 to 1,270 s each on 16 vCPUs (Intel Xeon).", "RPBE relaxation of the crystal, in VASP (2 atoms): 33 s on 16 vCPUs (Intel Xeon).", "RPBE relaxations along the path, in VASP, 3 runs (2 atoms): 738 to 1,466 s each on 16 vCPUs (AMD EPYC, Intel Xeon)."]}